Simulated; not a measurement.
{"series": "NH₂ replaced by X (6.0 per nm², or 1/2 for each (1×1) cell of the unreconstructed face), on AlN(0001), with NH₂ on three in four of the top Al atoms and NH₃ on the rest", "what_changes": "the halogen X", "about": "These values are gathered from the members' own records, and the series may have further members that aren't given here. A pair of members is compared in the methods that have both. The methods disagree on it if two put it in opposite orders, each by more than any stated margin, and it's otherwise too close to tell if one is within that margin. Signs are counted likewise. A percentage is null where the mean size is within the margin. Agreement between methods doesn't show that they're right.", "quantities": [{"quantity": "the mean energy of NH₂(surface) + HX(g) → X(surface) + NH₃(g), in eV", "methods_and_checks": ["r²SCAN+rVV10, on the lowest structures that a search on learned potentials and DFT's relaxations found. A mean or a change counts from the starting surface. RPBE, rev-vdW-DF2 and HSE06 are single points on the r²SCAN+rVV10 structures and lattice, and of those only rev-vdW-DF2 has dispersion. The cell keeps the untreated lattice, so a modified layer can be strained. Energies have no zero-point, thermal or spin–orbit terms, and none is a barrier. These values haven't been checked against measurements."], "members": [{"member": "F", "note": "The added atoms lie on the surface, and break none of its back bonds.", "r²SCAN+rVV10": -1.54, "RPBE": -1.74, "rev-vdW-DF2": -1.48, "HSE06": -1.59}, {"member": "Cl", "note": "Back bonds broken in the cell, besides those of the atoms that were exchanged: 3. Added atoms that lie beneath a neighbour: 0. Atoms other than H, N, O, S and halogens that lie over 1.2 Å from the starting places that they best match: 1 Al (up to 5.6 Å; 1 lifted by over 1.5 Å, and at most 2.8). New bonds to the starting surface's terminal groups aren't counted, though those can take part. The starting surface had 2 NH₃ more.", "r²SCAN+rVV10": -0.9, "RPBE": -0.93, "rev-vdW-DF2": -0.86, "HSE06": -0.93}, {"member": "Br", "note": "Back bonds broken in the cell, besides those of the atoms that were exchanged: 3. Added atoms that lie beneath a neighbour: 0. Atoms other than H, N, O, S and halogens that lie over 1.2 Å from the starting places that they best match: 1 Al (up to 5.7 Å; 1 lifted by over 1.5 Å, and at most 2.8). New bonds to the starting surface's terminal groups aren't counted, though those can take part. The starting surface had 2 NH₃ more.", "r²SCAN+rVV10": -0.7, "RPBE": -0.66, "rev-vdW-DF2": -0.65, "HSE06": -0.71}], "agreement": {"margin": 0.03, "all methods": {"on_each_member's_sign": {"agree": 3, "disagree": 0}, "on_each_pair's_order": {"agree": 3, "disagree": 0}}, "RPBE against r²SCAN+rVV10": {"on_each_member's_sign": {"agree": 3, "disagree": 0}, "on_each_pair's_order": {"agree": 3, "disagree": 0}, "mean_difference": -0.0633, "mean_absolute_difference_as_percent_of_the_mean_size": 8.6, "mean_absolute_difference_in_changes_between_members_as_percent_of_their_mean_size": 28.6}, "rev-vdW-DF2 against r²SCAN+rVV10": {"on_each_member's_sign": {"agree": 3, "disagree": 0}, "on_each_pair's_order": {"agree": 3, "disagree": 0}, "mean_difference": 0.05, "mean_absolute_difference_as_percent_of_the_mean_size": 4.8, "mean_absolute_difference_in_changes_between_members_as_percent_of_their_mean_size": 2.4}, "HSE06 against r²SCAN+rVV10": {"on_each_member's_sign": {"agree": 3, "disagree": 0}, "on_each_pair's_order": {"agree": 3, "disagree": 0}, "mean_difference": -0.03, "mean_absolute_difference_as_percent_of_the_mean_size": 2.9, "mean_absolute_difference_in_changes_between_members_as_percent_of_their_mean_size": 4.8}}}, {"quantity": "the rise of the vacuum level over the slab's inside, in eV", "methods_and_checks": [{"for": ["F"], "about": "r²SCAN+rVV10, on the lowest structures that a search on learned potentials and DFT's relaxations found. A mean or a change counts from the starting surface. RPBE, rev-vdW-DF2 and HSE06 are single points on the r²SCAN+rVV10 structures and lattice, and of those only rev-vdW-DF2 has dispersion. The cell keeps the untreated lattice, so a modified layer can be strained. Energies have no zero-point, thermal or spin–orbit terms, and none is a barrier. These values haven't been checked against measurements."}, {"for": ["Cl", "Br"], "about": "r²SCAN+rVV10, on the lowest structures that a search on learned potentials and DFT's relaxations found. A mean or a change counts from the starting surface. RPBE, rev-vdW-DF2 and HSE06 are single points on the r²SCAN+rVV10 structures and lattice, and of those only rev-vdW-DF2 has dispersion. The cell keeps the untreated lattice, so a modified layer can be strained. Energies have no zero-point, thermal or spin–orbit terms, and none is a barrier. These values haven't been checked against measurements. A rebuilt layer's shift of levels depends on the structure that its search ended in, which all the methods share. In 76 such layers a second search moved it by a mean 22% (0.24 eV) in r²SCAN+rVV10, and by up to 2 eV, with a change of sign. It moved 78 plain overlayers' shifts by a mean 4%, and seven of those by 0.05 to 0.5 eV."}], "members": [{"member": "F", "r²SCAN+rVV10": 0.94, "RPBE": 0.91, "rev-vdW-DF2": 0.9, "HSE06": 1.01}, {"member": "Cl", "r²SCAN+rVV10": 2.09, "RPBE": 2.04, "rev-vdW-DF2": 2.01, "HSE06": 2.14}, {"member": "Br", "r²SCAN+rVV10": 2.2, "RPBE": 2.11, "rev-vdW-DF2": 2.08, "HSE06": 2.23}], "agreement": {"margin": 0.03, "all methods": {"on_each_member's_sign": {"agree": 3, "disagree": 0}, "on_each_pair's_order": {"agree": 3, "disagree": 0}}, "RPBE against r²SCAN+rVV10": {"on_each_member's_sign": {"agree": 3, "disagree": 0}, "on_each_pair's_order": {"agree": 3, "disagree": 0}, "mean_difference": -0.0567, "mean_absolute_difference_as_percent_of_the_mean_size": 3.3, "mean_absolute_difference_in_changes_between_members_as_percent_of_their_mean_size": 4.8}, "rev-vdW-DF2 against r²SCAN+rVV10": {"on_each_member's_sign": {"agree": 3, "disagree": 0}, "on_each_pair's_order": {"agree": 3, "disagree": 0}, "mean_difference": -0.08, "mean_absolute_difference_as_percent_of_the_mean_size": 4.6, "mean_absolute_difference_in_changes_between_members_as_percent_of_their_mean_size": 6.3}, "HSE06 against r²SCAN+rVV10": {"on_each_member's_sign": {"agree": 3, "disagree": 0}, "on_each_pair's_order": {"agree": 3, "disagree": 0}, "mean_difference": 0.05, "mean_absolute_difference_as_percent_of_the_mean_size": 2.9, "mean_absolute_difference_in_changes_between_members_as_percent_of_their_mean_size": 3.2}}}, {"quantity": "the energy to take off AlX₃(g), in eV", "methods_and_checks": ["r²SCAN+rVV10. Each value is one local removal from the lowest structure that a search found, with ligands from within 5 Å. What stays behind was only relaxed, so a value is an upper bound, and can jump by several eV between members with the atom that was within reach and how well its hole heals. All the methods share those structures, so their agreement doesn't make such a jump a trend in etching. None has been checked against a measurement. RPBE, rev-vdW-DF2 and HSE06 are single points on the r²SCAN+rVV10 structures and lattice, and of those only rev-vdW-DF2 has dispersion. The cell keeps the untreated lattice, so a modified layer can be strained. Energies have no zero-point, thermal or spin–orbit terms, and none is a barrier."], "members": [{"member": "F", "note": "Bonds cut: 2 Al–F and 3 Al–N. It had 1 of its 3 ligands, and took 2 from other atoms.", "r²SCAN+rVV10": 8.59, "RPBE": 6.67, "rev-vdW-DF2": 7.95, "HSE06": 7.69}, {"member": "Cl", "note": "Bonds cut: 3 Al–N and 2 Al–Cl. It had 1 of its 3 ligands, and took 2 from other atoms.", "r²SCAN+rVV10": 5.39, "RPBE": 3.03, "rev-vdW-DF2": 4.87, "HSE06": 4.47}, {"member": "Br", "note": "Bonds cut: 3 Al–N and 2 Al–Br. It had 1 of its 3 ligands, and took 2 from other atoms. With the rest in its lowest known form it would be 4.12 eV in r²SCAN+rVV10.", "r²SCAN+rVV10": 4.41, "RPBE": 1.78, "rev-vdW-DF2": 3.85, "HSE06": 3.44}], "agreement": {"margin": 0.03, "all methods": {"on_each_member's_sign": {"agree": 3, "disagree": 0}, "on_each_pair's_order": {"agree": 3, "disagree": 0}}, "RPBE against r²SCAN+rVV10": {"on_each_member's_sign": {"agree": 3, "disagree": 0}, "on_each_pair's_order": {"agree": 3, "disagree": 0}, "mean_difference": -2.3, "mean_absolute_difference_as_percent_of_the_mean_size": 37.6, "mean_absolute_difference_in_changes_between_members_as_percent_of_their_mean_size": 17.0}, "rev-vdW-DF2 against r²SCAN+rVV10": {"on_each_member's_sign": {"agree": 3, "disagree": 0}, "on_each_pair's_order": {"agree": 3, "disagree": 0}, "mean_difference": -0.573, "mean_absolute_difference_as_percent_of_the_mean_size": 9.4, "mean_absolute_difference_in_changes_between_members_as_percent_of_their_mean_size": 2.9}, "HSE06 against r²SCAN+rVV10": {"on_each_member's_sign": {"agree": 3, "disagree": 0}, "on_each_pair's_order": {"agree": 3, "disagree": 0}, "mean_difference": -0.93, "mean_absolute_difference_as_percent_of_the_mean_size": 15.2, "mean_absolute_difference_in_changes_between_members_as_percent_of_their_mean_size": 1.7}}}]}